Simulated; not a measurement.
{"series": "Selective deposition: Ru(PhEt)(Et-chd) [(1-ethyl-1,4-cyclohexadiene)(ethylbenzene)ruthenium] on a layer of each inhibitor on bare Ru(0001)", "what_changes": "the inhibitor", "about": "These values are gathered from the members' own records, and the series may have further members that aren't given here. A pair of members is compared in the methods that have both. The methods disagree on it if two put it in opposite orders, each by more than any stated margin, and it's otherwise too close to tell if one is within that margin. Signs are counted likewise. A percentage is null where the mean size is within the margin. Agreement between methods doesn't show that they're right.", "quantities": [{"quantity": "the whole precursor's adsorption energy on the full layer, in eV", "methods_and_checks": ["Plane-wave PAW DFT on slabs in the DFT code. Learned potentials proposed the structures, r²SCAN+rVV10 converged them, and any other method is a single point on those. Energies have no zero-point terms. Each member has the fastest of its searched reactions, by transition-state theory at 250 °C and 10 Pa, so the sort can change along the series. A product can fall back until its by-product leaves, or until a further step uses it up, which is assumed to take a second. An H atom that splits off an arriving molecule on a metal is assumed not to return. The layer is one packing in a small periodic cell, on an ideal slab, and a missing molecule repeats in every cell. A real layer has a range of gaps, and boundaries and dirt, and can spread aside to make room. A co-reactant can also change it, as by hydrolysing a silane's remaining ligands. So these numbers don't say whether a real film grows. No barrier in a layer has been checked against a measurement. Forty cases on layers were searched again, from another seed and with twice the effort. In r²SCAN+rVV10, 76 bound states moved by 0.06 eV on average (5% of the binding), and three were lower by 0.2 to 0.9 eV. 126 reactions' tops moved by 0.15 eV (13% of their mean distance from the gas's level): 12 were lower by 0.2 to 1.3 eV, and 14 higher by 0.2 to 1.0. So the fastest rate at 250 °C moved over a hundredfold on 17 of 75 faces. Both searches share their potentials and their rules for sites, and can miss the same path. These are calculated steps on ideal slabs, and no forecast of whether or where a film grows, even where the methods agree. A rule that we built on such steps called 22 of 50 published cases of selective deposition rightly (44%), where always saying “no selectivity” gets 25."], "members": [{"member": "AcOH [acetic acid]", "r²SCAN+rVV10": -0.54, "rev-vdW-DF2": -0.45, "optB88-vdW": -0.68}, {"member": "EtOH [ethanol]", "r²SCAN+rVV10": -0.76, "rev-vdW-DF2": -0.67, "optB88-vdW": -0.98}, {"member": "Hacac [acetylacetone (enol)]", "r²SCAN+rVV10": -1.04, "rev-vdW-DF2": -0.91, "optB88-vdW": -1.24}, {"member": "Si(nPr)(OMe)₃ [trimethoxy(propyl)silane]", "r²SCAN+rVV10": -0.86, "rev-vdW-DF2": -0.73, "optB88-vdW": -1.06}, {"member": "SiMe₂(NMe₂)₂ [bis(dimethylamino)dimethylsilane]", "r²SCAN+rVV10": -0.77, "rev-vdW-DF2": -0.68, "optB88-vdW": -0.98}, {"member": "SiMe₃(NMe₂) [(dimethylamino)trimethylsilane]", "r²SCAN+rVV10": -0.78, "rev-vdW-DF2": -0.66, "optB88-vdW": -0.95}, {"member": "aniline", "r²SCAN+rVV10": -1.15, "rev-vdW-DF2": -0.94, "optB88-vdW": -1.25}, {"member": "butanal", "r²SCAN+rVV10": -0.91, "rev-vdW-DF2": -0.78, "optB88-vdW": -1.09}]}, {"quantity": "the energy of the fastest reaction's top on the full layer, from the reactants, in eV"}, {"quantity": "the whole precursor's adsorption energy on the layer with one molecule missing, in eV", "methods_and_checks": ["Plane-wave PAW DFT on slabs in the DFT code. Learned potentials proposed the structures, r²SCAN+rVV10 converged them, and any other method is a single point on those. Energies have no zero-point terms. Each member has the fastest of its searched reactions, by transition-state theory at 250 °C and 10 Pa, so the sort can change along the series. A product can fall back until its by-product leaves, or until a further step uses it up, which is assumed to take a second. An H atom that splits off an arriving molecule on a metal is assumed not to return. The layer is one packing in a small periodic cell, on an ideal slab, and a missing molecule repeats in every cell. A real layer has a range of gaps, and boundaries and dirt, and can spread aside to make room. A co-reactant can also change it, as by hydrolysing a silane's remaining ligands. So these numbers don't say whether a real film grows. No barrier in a layer has been checked against a measurement. Forty cases on layers were searched again, from another seed and with twice the effort. In r²SCAN+rVV10, 76 bound states moved by 0.06 eV on average (5% of the binding), and three were lower by 0.2 to 0.9 eV. 126 reactions' tops moved by 0.15 eV (13% of their mean distance from the gas's level): 12 were lower by 0.2 to 1.3 eV, and 14 higher by 0.2 to 1.0. So the fastest rate at 250 °C moved over a hundredfold on 17 of 75 faces. Both searches share their potentials and their rules for sites, and can miss the same path. These are calculated steps on ideal slabs, and no forecast of whether or where a film grows, even where the methods agree. A rule that we built on such steps called 22 of 50 published cases of selective deposition rightly (44%), where always saying “no selectivity” gets 25."], "members": [{"member": "AcOH [acetic acid]", "r²SCAN+rVV10": -0.6, "rev-vdW-DF2": -0.52, "optB88-vdW": -0.8}, {"member": "EtOH [ethanol]", "r²SCAN+rVV10": -0.66, "rev-vdW-DF2": -0.55, "optB88-vdW": -0.87}, {"member": "Hacac [acetylacetone (enol)]", "r²SCAN+rVV10": -1.29, "rev-vdW-DF2": -1.02, "optB88-vdW": -1.35}, {"member": "Si(nPr)(OMe)₃ [trimethoxy(propyl)silane]", "r²SCAN+rVV10": -1.82, "rev-vdW-DF2": -1.44, "optB88-vdW": -1.54}, {"member": "SiMe₂(NMe₂)₂ [bis(dimethylamino)dimethylsilane]", "r²SCAN+rVV10": -1.6, "rev-vdW-DF2": -1.2, "optB88-vdW": -1.29}, {"member": "SiMe₃(NMe₂) [(dimethylamino)trimethylsilane]", "r²SCAN+rVV10": -1.73, "rev-vdW-DF2": -1.19, "optB88-vdW": -1.22}, {"member": "aniline", "r²SCAN+rVV10": -3.04, "rev-vdW-DF2": -2.49, "optB88-vdW": -2.6}, {"member": "butanal", "r²SCAN+rVV10": -0.97, "rev-vdW-DF2": -0.77, "optB88-vdW": -1.1}]}, {"quantity": "the energy of the fastest reaction's top on the layer with one molecule missing, from the reactants, in eV"}]}